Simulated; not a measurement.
{"formula": "Nb7S12", "space_group": "C2/m", "property": "orbital make-up of the electronic states", "method": {"name": "r²SCAN+rVV10, with Löwdin's projections of the states", "program": "our DFT code", "known_error": "In our tests on 61 crystals, our DFT code and VASP agreed within 0.05 eV on a centre and 1 point on a share nine times in ten, but another choice of orbitals often changes a share by 10 to 60% of itself, and typically moves a centre by 0.1 eV, or by 0.3 for an early metal's d and 0.7 for a metal's p."}, "notes": ["Our DFT code projects the states on free atoms' orbitals, made orthogonal by Löwdin's method, and our own script averages over energy, so counts and shares are approximate.", "A shell's centre is the mean energy of the middle 80% of its filled states, over all its element's atoms, and its marks are the means around their 10% and 90% points. Its count includes its share of the bonds, so a formally empty shell has one too.", "Energies are from the Fermi level, and states are counted down to −17 eV. A shell may have gaps between its marks, so its centre is a mean and needn't be a level. Weight in a distant band can pull a mark far out, and the centre too.", "Densities of states are of both spins, and are converged to about 5%, except beside narrow peaks and in dips. Those at the Fermi level are averaged over about 0.1 eV, so beside a steep edge they take in its tail.", "The rest of the states lies in shells that aren't named, such as most elements' outer s, or in no orbital, as between the atoms. Most metals' empty p shells aren't projected on, so their neighbours' counts and shares take in part of that weight.", "The remaining notes are on the crystal's structure and ground state.", "r²SCAN+rVV10 can give a metal moments that are too large, or that the real one lacks, and can choose the wrong order."], "caution": "The crystal's structure or ground state is in some doubt; see the notes after the results.", "values": {"filled_shells": {"Nb 4d": {"electrons_per_atom": 4.1, "centre_eV": null, "lower_mark_eV": null, "upper_mark_eV": -0.3}, "S 3p": {"electrons_per_atom": 4.4, "centre_eV": -3.56, "lower_mark_eV": -5.7, "upper_mark_eV": -1.6}}, "states_at_the_fermi_level_per_eV_per_atom": 0.48, "mean_states_per_eV_per_atom_in_ranges_from_the_fermi_level": {"−1.5 to 0 eV": 0.41, "−0.3 to 0 eV": 0.71, "0 to 0.3 eV": 0.36, "0 to 1.5 eV": 0.2}, "shares_at_the_fermi_level_percent": {"Nb 4d": 75, "S 3p": 21, "the rest": 4}, "states_at_the_fermi_level_per_eV_per_atom_of_its_element": {"Nb 4d": 0.98, "S 3p": 0.16}}, "structure": {"cell": {"a": 5.77, "b": 9.993, "c": 12.564, "beta": 98.79}, "sites": [["Nb", "2a", 0, 0, 0], ["Nb", "4i", 0.0848, 0, 0.255], ["Nb", "8j", 0.0845, 0.3333, 0.2535], ["S", "4i", 0.2082, 0, 0.6215], ["S", "4i", 0.2923, 0, 0.8744], ["S", "8j", 0.209, 0.167, 0.1256], ["S", "8j", 0.2067, 0.3329, 0.6216]], "relaxed_in": "r²SCAN+rVV10", "starting_structure": "a guess, made by putting other elements into another crystal's structure, and relaxing or resizing it with learned potentials"}, "ground_state": {"method": "r²SCAN+rVV10", "program": "our DFT code", "energy_above_hull_meV_per_atom": 18, "magnetic_order": "antiferromagnetic", "kind_of_order_is_decided_in_this_method": false}, "notes_on_the_results": {"notes": ["Part of Nb 4d lies far down, among the s bands, which pull its lower mark down to −9.0 eV, and can pull its centre too, which comes out at −3.03 eV, so neither is given as a value.", "Within 1.5 eV of the Fermi level the density of states, per eV and atom and averaged over about 0.1 eV, is highest (1.02) at −0.40 eV. It stays above half of that from −0.62 to −0.03 eV. Within 1.5 eV of the Fermi level it is lowest (0.011) at −1.05 eV.", "The remaining notes are on the crystal's structure and ground state.", "The magnetic order is undecided, since the lowest states are too close to rank with confidence."]}, "run_times": {"this_property": ["Our DFT code, r²SCAN+rVV10 single point with density of states (38 atoms, 147 k-points, 507-point k-mesh for the density of states, spin-polarised): 4.0 min on 16 vCPUs (AMD EPYC)."]}}